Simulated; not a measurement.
{"formula": "Hf2GeSi", "space_group": "P2_1/m", "property": "Bader charges", "method": {"name": "r²SCAN, with Bader's analysis of the density", "program": "our DFT code", "known_error": "In our tests on over 100 crystals, our DFT code's and VASP's mean charges of an element differed by 0.01 e in the median, and by about 0.3 e at most, in perchlorates, where our DFT code's match a calculation with all the electrons."}, "notes": ["A Bader charge is not an oxidation state: in a salt it's usually smaller, and in an alloy it also counts how the atoms share the space.", "Our own script averages the atoms' charges, and gives any maximum of the density on a bond between two like atoms of a non-metal or metalloid to those atoms.", "Electrons between the atoms, as in an electride, count as an atom's unless the density has a maximum there.", "The values leave out spin–orbit coupling."], "caution": "The crystal's structure or ground state is in some doubt; see the notes after the results.", "structure": {"cell": {"a": 5.272, "b": 3.829, "c": 6.947, "beta": 90.26}, "sites": [["Hf", "2e", 0.1253, 0.25, 0.1675], ["Hf", "2e", 0.3658, 0.25, 0.686], ["Ge", "2e", 0.8421, 0.25, 0.5494], ["Si", "2e", 0.6368, 0.25, 0.042]], "relaxed_in": "r²SCAN", "starting_structure": "a guess, made by putting other elements into another crystal's structure, and relaxing or resizing it with learned potentials"}, "values": {"mean_charges_e": {"Hf": 1.38, "Ge": -1.33, "Si": -1.43}, "mean_basin_volumes_Å3": {"Hf": 14.8, "Ge": 20.9, "Si": 19.6}}, "ground_state": {"method": "r²SCAN", "program": "our DFT code", "energy_above_hull_meV_per_atom": 0, "magnetic_order": "none"}, "notes_on_the_results": {"notes": ["The remaining notes are on the crystal's structure and ground state.", "Learned potentials relaxed some other structures of this formula and put them higher, and DFT didn't calculate them, so one may still be lower."]}, "run_times": {"this_property": ["Our DFT code, r²SCAN single point with Bader charges (8 atoms, 630 k-points): 20 s on 16 vCPUs (AMD EPYC)."]}}